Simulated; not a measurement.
{"formula": "Cs2PbAt2Cl2", "space_group": "I4/mmm", "property": "Bader charges", "method": {"name": "r²SCAN+rVV10, with Bader's analysis of the density", "program": "our DFT code", "known_error": "In our tests on over 100 crystals, our DFT code's and VASP's mean charges of an element differed by 0.01 e in the median, and by about 0.3 e at most, in perchlorates, where our DFT code's match a calculation with all the electrons."}, "notes": ["A Bader charge is not an oxidation state: in a salt it's usually smaller, and in an alloy it also counts how the atoms share the space.", "Our own script averages the atoms' charges, and gives any maximum of the density on a bond between two like atoms of a non-metal or metalloid to those atoms.", "The values leave out spin–orbit coupling.", "The remaining notes are on the crystal's structure and ground state.", "Nearly all the compounds of At from which the hull is built are copies of like elements' compounds, so a missing competing phase is likelier than usual.", "Spin–orbit coupling, left out unless a result names it, is strong in At. In our r²SCAN tests it raised four astatides' formation energies by 0.2 eV per At atom, lowered KAtF₄'s by as much, and narrowed the astatides' gaps by up to 0.9 eV.", "Without spin–orbit coupling, the gap in r²SCAN+rVV10 of a halide of Tl or Pb is typically about 10% too narrow.", "With spin–orbit coupling a gap in r²SCAN+rVV10 is usually too narrow, so it needn't be nearer the real one than the gap without."], "structure": {"cell": {"a": 5.665, "c": 19.136}, "sites": [["Cs", "4e", 0, 0, 0.3747], ["Pb", "2a", 0, 0, 0], ["At", "4e", 0, 0, 0.171], ["Cl", "4c", 0, 0.5, 0]], "relaxed_in": "r²SCAN+rVV10", "starting_structure": "a guess, made by putting other elements into another crystal's structure, with its cell estimated from like compounds, by learned potentials and a fit to DFT's volumes"}, "values": {"mean_charges_e": {"Cs": 0.84, "Pb": 1.15, "At": -0.66, "Cl": -0.75}, "mean_basin_volumes_Å3": {"Cs": 40.9, "Pb": 24.3, "At": 65.3, "Cl": 33.1}}, "ground_state": {"method": "r²SCAN+rVV10", "program": "our DFT code", "energy_above_hull_meV_per_atom": 0, "magnetic_order": "none"}, "run_times": {"this_property": ["Our DFT code, r²SCAN+rVV10 single point with Bader charges (7 atoms, 147 k-points): 31 s on 4 vCPUs (Intel Xeon)."]}}